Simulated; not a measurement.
{"formula": "AgIn3Se5", "space_group": "P1", "property": "Raman spectrum", "method": {"name": "harmonic modes at Γ, from force constants by displacements in r²SCAN+rVV10, and Born charges and Raman tensors by perturbation theory in r²SCAN, with Placzek's formula for a powder's areas at 532 nm and 300 K, off resonance", "program": "The DFT code, with our own scripts for the modes, their symmetries and their areas", "known_error": "In our tests on 40 insulators, half of 110 measured Raman lines were met within 1.4%, and nine in ten within 7%; the line of largest area was the one that is measured strongest in 8 of 10 crystals (whose spectra we took from memory), and no efficiency was set against a measured one."}, "notes": ["Strongest means of largest area. Widths aren't calculated, and a narrow line may stand taller.", "Only a few kinds of bond are examined in naming a mode's motion, so it may also stretch others.", "Stability away from Γ wasn't calculated.", "The remaining notes are on the crystal's structure and ground state.", "r²SCAN+rVV10 puts Cu's and Ag's filled d levels too high, so such a compound's gap is typically 0.6 to 1.1 eV too narrow, and can close."], "caution": "Some of these results are doubtful; see the notes after them.", "values": {"lines_allowed_by_symmetry": 24, "strongest_line_cm-1": 147, "strongest_line_percent_of_area": 29, "strongest_line_efficiency_1e-9_per_cm_per_sr": 5400, "total_efficiency_1e-9_per_cm_per_sr": 18000, "lines": [{"frequency_cm-1": 45, "symmetry": "A", "area_percent_of_strongest": null, "kinetic_energy_and_motion": "Ag 58%, Se 23%, In 18%"}, {"frequency_cm-1": 47, "symmetry": "A", "area_percent_of_strongest": null, "kinetic_energy_and_motion": "Ag 46%, Se 29%, In 25%"}, {"frequency_cm-1": 50, "symmetry": "A", "area_percent_of_strongest": null, "kinetic_energy_and_motion": "Ag 50%, Se 33%, In 17%"}, {"frequency_cm-1": 59, "symmetry": "A", "area_percent_of_strongest": 9, "kinetic_energy_and_motion": "In 55%, Se 35%"}, {"frequency_cm-1": 67, "symmetry": "A", "area_percent_of_strongest": 3, "kinetic_energy_and_motion": "In 73%, Se 27%"}, {"frequency_cm-1": 75, "symmetry": "A", "area_percent_of_strongest": 20, "kinetic_energy_and_motion": "In 53%, Se 46%"}, {"frequency_cm-1": 78, "symmetry": "A", "area_percent_of_strongest": 16, "kinetic_energy_and_motion": "In 57%, Se 38%"}, {"frequency_cm-1": 83, "symmetry": "A", "area_percent_of_strongest": 10, "kinetic_energy_and_motion": "In 57%, Se 42%"}, {"frequency_cm-1": 101, "symmetry": "A", "area_percent_of_strongest": 19, "kinetic_energy_and_motion": "Se 47%, In 44%"}, {"frequency_cm-1": 129, "symmetry": "A", "area_percent_of_strongest": 40, "kinetic_energy_and_motion": "Se 84%; stretches Ag–Se"}, {"frequency_cm-1": 143, "symmetry": "A", "area_percent_of_strongest": 25, "kinetic_energy_and_motion": "Se 66%, Ag 26%; stretches Ag–Se"}, {"frequency_cm-1": 147, "symmetry": "A", "area_percent_of_strongest": 100, "kinetic_energy_and_motion": "Se 89%"}, {"frequency_cm-1": 151, "symmetry": "A", "area_percent_of_strongest": 13, "kinetic_energy_and_motion": "Se 56%, Ag 35%; stretches Ag–Se"}, {"frequency_cm-1": 174, "symmetry": "A", "area_percent_of_strongest": 8, "kinetic_energy_and_motion": "In 51%, Se 49%; stretches In–Se"}, {"frequency_cm-1": 175, "symmetry": "A", "area_percent_of_strongest": 3, "kinetic_energy_and_motion": "Se 90%; stretches In–Se"}, {"frequency_cm-1": 178, "symmetry": "A", "area_percent_of_strongest": 1, "kinetic_energy_and_motion": "Se 94%; stretches In–Se"}, {"frequency_cm-1": 184, "symmetry": "A", "area_percent_of_strongest": 4, "kinetic_energy_and_motion": "Se 71%, In 28%; stretches In–Se"}, {"frequency_cm-1": 192, "symmetry": "A", "area_percent_of_strongest": 5, "kinetic_energy_and_motion": "Se 76%, In 24%; stretches In–Se"}, {"frequency_cm-1": 202, "symmetry": "A", "area_percent_of_strongest": 32, "kinetic_energy_and_motion": "Se 60%, In 40%; stretches In–Se"}, {"frequency_cm-1": 205, "symmetry": "A", "area_percent_of_strongest": 17, "kinetic_energy_and_motion": "Se 70%, In 30%; stretches In–Se"}, {"frequency_cm-1": 211, "symmetry": "A", "area_percent_of_strongest": 11, "kinetic_energy_and_motion": "Se 59%, In 41%; stretches In–Se"}, {"frequency_cm-1": 218, "symmetry": "A", "area_percent_of_strongest": 3, "kinetic_energy_and_motion": "Se 60%, In 40%; stretches In–Se"}, {"frequency_cm-1": 226, "symmetry": "A", "area_percent_of_strongest": 3, "kinetic_energy_and_motion": "Se 57%, In 43%; stretches In–Se"}, {"frequency_cm-1": 230, "symmetry": "A", "area_percent_of_strongest": 2, "kinetic_energy_and_motion": "Se 58%, In 42%; stretches In–Se"}], "optical_modes_by_where_symmetry_allows_them": {"Raman and infrared": "24A"}, "mean_electronic_permittivity": 7.53}, "structure": {"cell": {"a": 5.833, "b": 7.163, "c": 7.208, "alpha": 80.8, "beta": 66.04, "gamma": 66.03}, "sites": [["Ag", "1a", 0, 0, 0], ["In", "1a", 0.3984, 0.7922, 0.3633], ["In", "1a", 0.5587, 0.1981, 0.5701], ["In", "1a", 0.7773, 0.5779, 0.789], ["Se", "1a", 0.1489, 0.3124, 0.9047], ["Se", "1a", 0.324, 0.6545, 0.0926], ["Se", "1a", 0.4916, 0.1216, 0.2652], ["Se", "1a", 0.7741, 0.4806, 0.4541], ["Se", "1a", 0.9285, 0.8963, 0.6819]], "relaxed_in": "r²SCAN+rVV10", "starting_structure": "a guess, made by putting other elements into another crystal's structure, and relaxing or resizing it with learned potentials"}, "ground_state": {"method": "r²SCAN+rVV10", "program": "dft", "energy_above_hull_meV_per_atom": 1, "magnetic_order": "none"}, "notes_on_the_results": {"notes": ["Its lines under 50 cm⁻¹ aren't counted among the strongest, in the shares or in the efficiencies. They lie close to the laser's own line, and their areas go nearly as the inverse square of an unsure frequency. As calculated, and in percent of the strongest line above 50 cm⁻¹, those areas are 9 at 45, 7 at 47 and 11 at 50 cm⁻¹.", "In the vibration at 147 cm⁻¹, with the largest move of an atom taken as 0.1 Å, the first-order changes of length include +0.01 to +0.06 Å for In–Se (2.56 to 2.67 Å long, and changing most at 2.63) and −0.12 to 0.00 Å for Ag–Se (2.61 to 2.75 Å long, and changing most at 2.61).", "For the three strongest lines above 50 cm⁻¹, the sites with at least 15% of the kinetic energy are: Se2 (25%), Se5 (23%), Se4 (19%) and Se1 (15%) in the A line at 147 cm⁻¹; Se3 (45%) in the A line at 129 cm⁻¹; In1 (32%), Se2 (24%) and Se3 (18%) in the A line at 202 cm⁻¹. An element's sites are numbered in the structure's order.", "With a least direct gap of only 0.88 eV in r²SCAN+rVV10, the Raman strengths are rough, and in our test a gap of 1.2 eV gave ZnO the wrong strongest line. They grow fast as a gap narrows, so any error in the gap shows in them, and a laser of 2.33 eV that is near the real gap, or above it, gives other strengths, by resonance.", "Polar modes are given at their transverse frequencies, with only the Raman area that is scattered within about 15 cm⁻¹ of those. Their longitudinal and oblique waves scatter at other frequencies, up to 243 cm⁻¹, and are left out of the lines, the total and the shares."]}, "run_times": {"this_property": ["r²SCAN+rVV10 finite-difference Γ-point phonons with their ground state (9 atoms, 120 k-points): 4.9 min on 16 vCPUs (AMD EPYC).", "r²SCAN DFPT permittivity and Born charges with their ground state (9 atoms, 120 k-points, further k-points of its own for the field's response): 1.9 min on 16 vCPUs (AMD EPYC).", "r²SCAN DFPT Raman tensors and χ⁽²⁾ with their ground state (9 atoms, 4×4×4 k-mesh, 252-point k-mesh for the density and further k-points of its own for the field's response): 36 min on 16 vCPUs (Intel Xeon).", "Together these used 11 vCPU-hours."]}}